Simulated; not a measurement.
{"film": "amorphous In–Sn oxide (In:Sn = 9:1)", "defect": "an oxygen vacancy", "series": "Oxygen vacancies in amorphous In–Sn oxide (In:Sn = 9:1), from site to site", "method": "Plane-wave PAW DFT in our DFT code, at the one k-point (¼, ¼, ¼) and at the film's own fixed lattice. r²SCAN found the structures, with the middle of a smooth cutoff at 330 eV in the searches and then at 540 eV. HSE06, DD-PBE0 and HISS are single points at those structures, at 510 eV. DD-PBE0 has 1/ε∞ = 0.242 of exact exchange, by the film's calculated ε∞, and HISS is a double range-separated hybrid. An even number of electrons was relaxed without spin, and then tested for a lower magnetic state in r²SCAN, but in the hybrids only at saddles with a narrow gap. \"HSE06, relaxed\" is no single point, but has each structure converged again in HSE06. At each charge DFT relaxed starting structures about the site, and for a full shell that stayed there a learned potential proposed more. The lowest form at the site was taken, which needn't be the lowest in the cell. Where hops were searched, it then settled, step by step, into any lower minimum that it reaches with its electrons kept, either over less than 0.2 eV or, if that minimum is no hop away, by a way no higher than its lowest hop. Values are for the settled form unless they say otherwise. A vacancy lies at that O site of the perfect film which is left over when all O are matched to those by the least movement, so it can move while trapped electrons stay on some of the same metals. An ionised one often settles at another site, and its main level then includes that move. Annealing, which wasn't done, would let an ionised one find lower sites and the glass close up further about it, and so raise its levels. Where no other start held two electrons, some moved metals or an O by 1 to 3 Å to make room for them, and how fast such a form arises is unknown. A hop moves an O or H by over 1.5 Å to another site, or changes what an H is bonded to. It keeps any trapped electrons at every minimum and saddle on its way, and in r²SCAN has a barrier back of at least 0.15 eV. Its barrier is r²SCAN's highest saddle over the start, with no zero-point energy or correction for images. Where it has several, those within 0.1 eV of that one were tested too, and some lower ones, as where its prefactor is large. Its rate adds the waiting time over any of them that lengthens the wait by a quarter or more in some method. An untested one may still be the slowest. A rate is along that one way, and counts no time in any minimum but the start. A hop's end may fall further. A single hop may be undone, so these aren't the activation energies of diffusion. Climbing-image nudged elastic bands (NEBs) ran towards the likeliest neighbouring minima. A saddle was sought at each hump, and any that converged was relaxed down both sides, until saddles, or NEBs with no hump, joined the two ends, or a few rounds had run. The lowest hops found are given, with each sort of end in turn. Rates are from harmonic transition-state theory with quantum modes and no thermal expansion, times Skodje and Truhlar's tunnelling factor for a parabolic barrier. A prefactor is one saddle's rate divided by exp(−barrier/kT), so it includes the zero-point energy, which the barrier leaves out. Every method's rate has r²SCAN's prefactor, in which any other mode within 15 cm⁻¹ of zero counts as 15. The modes are the whole cell's, at the lower cutoff. Structures and charges are r²SCAN's. A metal counts as bonded to O and to H within 2.65 and 2.45 Å for In and 2.6 and 2.35 Å for Sn. A bond to O is broken or made if it passes that by 0.15 Å on both sides. Coordinates are in Å from the O, the vacant site, the H or the middle of two H.", "film's_making": "The film is modelled by 6 cubic and periodic cells of 153 atoms, with no surface and no hydrogen of their own. They're fully oxidised (In at +3, Sn at +4), so no cation dopes them, and they have no carriers. A learned potential cooled each from a melt, at 30 K/ps from 1,900 to 700 K, at no pressure. Its cations began mixed at random, and cells so small can't show whether they would separate. 6 more of this film's cells were dropped for beginning to crystallise. r²SCAN relaxed the cells to zero pressure, though a cube keeps a shear stress, mostly of 1 to 2 GPa, and aged them: it put a vacancy (neutral, and +2) or a proton at each O, or a hydride beside each metal atom, relaxed, undid that and relaxed again, and kept forms that were over 0.04 eV lower with no O–O or metal–metal bond. A wider search can still find lower ones. A sputtered or ALD film isn't made so, and its structure may differ.", "known_errors": "A random sample of defects was repeated, across some tens of amorphous oxides of In or Sn with various other cations. At the same structures, 55 r²SCAN barriers differed in VASP by 0.04 eV (root mean square; 5% of their mean). Against the RPA at the same structures, 227 barriers differed by 14% of their mean in r²SCAN, 8% in HSE06, 7% in DD-PBE0 and 18% in HISS (root mean squares). On average r²SCAN's were 7% lower, and HISS's 7% higher. The following tests are of the same methods in amorphous In–Ga–Zn oxides, and not in this film. At 34 sites r²SCAN's search was repeated with twice the effort and another seed. Of their 50 lowest barriers, 37 stayed within 0.05 eV. The rest moved by a median of 24%, and three several-fold, mostly as the defect began in another form. At the full cutoff and with opposite finite differences, 12 hops' r²SCAN prefactors moved by 0.08 of a decade (root mean square; 20%), but the harmonic approximation itself wasn't tested. Converged again in cells eight times as large, in r²SCAN at the lower cutoff, 61 barriers moved by 0.10 eV (root mean square; 12% of their mean), and most where the defect rearranges the film widely. Nine more had saddles whose filled level lay over r²SCAN's conduction edge or within 0.3 eV of it, and at least four of those ionised. Even with their electrons kept at the defect, the nine fell by 25% on average (17% in HSE06 at those structures), and two by over 75%. ", "lab_check": "Nothing that this method gives for defects in this film has been checked against measurements. Against six measured amorphous oxides with Sn or Mg, HSE06's gaps were on average 31% too narrow, and HISS's and DD-PBE0's 12 and 15% off (root mean squares). What follows is of the same method in oxides of In, Ga and Zn alone. We found no measured barrier or rate that is known to be this defect's, so these values are unchecked. Models of films' anneals and transistors' drift that were built on like calculations have missed their tests against measurements.", "cell": {"atoms": "In54 Sn6 O93", "side_Å": 12.59, "film's_density_g/cm³": 6.94}, "site": "cell 2, site 69 (In4), an O that was chosen at random, apart from its cell's others", "charges": [{"charge": "+2", "start": {"vacant_O_site_in_the_perfect_film,_which_isn't_the_chosen_one": {"its_metals_(and_how_many_O_each_has)": "In at 2.19 Å (6 O), In at 2.20 Å (6 O), In at 2.21 Å (6 O), In at 2.29 Å (6 O)", "Bader_charge_e": -1.27, "electron's_potential_energy_over_the_mean_at_O_eV": 0.19}}, "search": "21 relaxations at neighbouring places, 30 NEBs and 23 saddles", "hops": [{"hop": "the vacancy moves", "saddles_on_the_way": 1, "at_the_highest": "a rearrangement on the way", "film's_change": {"furthest_move": "O by 1.63 Å", "move_over_0.5_Å": "14 O and 3 In", "bonds_broken": "8 In–O and 1 Sn–O", "bonds_made": "10 In–O"}, "saddle": {"its_unstable_mode_moves_most": "O", "moving_O's_metals": "In at 2.13 Å (5 O), In at 2.16 Å (6 O), In at 2.19 Å (6 O), In at 2.55 Å (6 O)", "atoms_within_3.5_Å_of_the_moving_O_xyz": "O 0.00 0.00 0.00; In -0.61 -1.99 -0.44; In 0.97 1.91 -0.33; In -0.60 0.37 2.08; In 2.23 -1.10 0.53; In -1.61 0.73 -2.00; O -1.36 -1.60 1.69; O 0.37 1.35 -2.32; O -0.33 2.33 1.44; O 1.30 -0.57 2.47; O 2.73 0.45 -0.79; O -1.00 -1.24 -2.51; O 1.30 -2.76 -0.64; O -3.09 -0.34 -0.92", "imaginary_wavenumber_cm⁻¹": 108}, "end": {"metals_about_the_emptied_site": "In4"}, "end_over_the_start_eV": {"r²SCAN": -0.39, "HSE06": -0.41, "DD-PBE0": -0.41, "HISS": -0.48, "HSE06, relaxed": -0.46}, "barrier_eV": {"r²SCAN": 0.35, "HSE06": 0.22, "DD-PBE0": 0.23, "HISS": 0.05, "HSE06, relaxed": 0.19}, "barrier's_range_across_methods": {"eV": 0.3, "percent_of_their_mean": 143}, "repeats": [{"method": "Exact exchange with RPA correlation in our DFT code, on r²SCAN's orbitals, with a screening cutoff of 200 eV and at the same k-point and structures. The program warns of so coarse a mesh, but in one InGaZnO₄ cell a 2×2×2 one moved a level and two barriers by under 0.01 eV (about 1% of a barrier).", "barrier_eV": 0.23}], "zero-point_change_eV": 0.01, "rates": {"100 °C": {"prefactor_THz": 16.0, "log10_of_the_rate_per_second": {"r²SCAN": 8.5, "HSE06": 10.2, "DD-PBE0": 10.1, "HSE06, relaxed": 10.6}, "range_in_decades": 2.1}, "250 °C": {"prefactor_THz": 19.0, "log10_of_the_rate_per_second": {"r²SCAN": 9.9, "HSE06": 11.2, "DD-PBE0": 11.1, "HSE06, relaxed": 11.4}, "range_in_decades": 1.5}, "400 °C": {"prefactor_THz": 20.0, "log10_of_the_rate_per_second": {"r²SCAN": 10.7, "HSE06": 11.7, "DD-PBE0": 11.6, "HSE06, relaxed": 11.9}, "range_in_decades": 1.1}}, "notes": ["No rate is given where the highest saddle counted, with its zero-point energy, is under 2kT, or where it would pass kT/h, as the theory then fails."]}, {"hop": "the vacancy moves", "saddles_on_the_way": 2, "film's_change": {"furthest_move": "O by 2.71 Å", "move_over_0.5_Å": "23 O and 3 In", "bonds_broken": "13 In–O and 1 Sn–O", "bonds_made": "14 In–O"}, "saddle": {"its_unstable_mode_moves_most": "O", "moving_O's_metals": "In at 2.05 Å (6 O), In at 2.10 Å (6 O), In at 2.17 Å (5 O)", "atoms_within_3.5_Å_of_the_moving_O_xyz": "O 0.00 0.00 0.00; In -0.45 -0.91 1.78; In 0.88 1.39 -1.30; In -1.79 -0.41 -1.15; O 1.47 -0.68 -2.14; O -1.66 -2.14 0.14; O -1.20 1.55 -1.91; In 2.10 -1.92 -0.31; O 1.02 0.23 2.85; O 1.26 -2.32 1.72; O 2.48 2.05 -0.13; O -2.44 -0.30 2.19", "imaginary_wavenumber_cm⁻¹": 89}, "end": {"metals_about_the_emptied_site": "In4"}, "end_over_the_start_eV": {"r²SCAN": -0.74, "HSE06": -0.88, "DD-PBE0": -0.87, "HISS": -1.01, "HSE06, relaxed": -0.89}, "barrier_eV": {"r²SCAN": 0.56, "HSE06": 0.47, "DD-PBE0": 0.48, "HISS": 0.37, "HSE06, relaxed": 0.47}, "barrier's_range_across_methods": {"eV": 0.19, "percent_of_their_mean": 40}, "zero-point_change_eV": 0.02, "rates": {"100 °C": {"prefactor_THz": 0.92, "log10_of_the_rate_per_second": {"r²SCAN": 4.3, "HSE06": 5.6, "DD-PBE0": 5.5, "HISS": 6.9, "HSE06, relaxed": 5.6}, "range_in_decades": 2.6}, "250 °C": {"prefactor_THz": 1.0, "log10_of_the_rate_per_second": {"r²SCAN": 6.6, "HSE06": 7.5, "DD-PBE0": 7.4, "HISS": 8.4, "HSE06, relaxed": 7.5}, "range_in_decades": 1.8}, "400 °C": {"prefactor_THz": 1.1, "log10_of_the_rate_per_second": {"r²SCAN": 7.8, "HSE06": 8.5, "DD-PBE0": 8.5, "HISS": 9.2, "HSE06, relaxed": 8.5}, "range_in_decades": 1.4}}}, {"hop": "the vacancy moves", "saddles_on_the_way": 2, "at_the_highest": "a rearrangement on the way", "film's_change": {"furthest_move": "O by 1.70 Å", "move_over_0.5_Å": "15 O, 4 In and 1 Sn", "bonds_broken": "5 In–O and 2 Sn–O", "bonds_made": "7 In–O"}, "saddle": {"its_unstable_mode_moves_most": "O", "moving_O's_metals": "In at 2.04 Å (5 O), In at 2.08 Å (6 O), In at 2.61 Å (6 O)", "atoms_within_3.5_Å_of_the_moving_O_xyz": "O 0.00 0.00 0.00; In -0.74 -1.20 -1.48; In 0.22 1.73 1.13; In 0.70 -1.84 1.71; O 0.65 -2.63 -0.51; In 0.36 1.73 -2.12; O 2.18 1.00 1.41; O -0.13 3.00 -0.56; O -1.85 2.10 1.50; O -0.06 0.81 3.09; O 1.37 -0.05 -2.94; O -1.13 0.34 -3.03; O -2.29 -2.25 -0.78", "imaginary_wavenumber_cm⁻¹": 168}, "end": {"metals_about_the_emptied_site": "In2Sn"}, "end_over_the_start_eV": {"r²SCAN": 0.55, "HSE06": 0.41, "DD-PBE0": 0.42, "HISS": 0.23, "HSE06, relaxed": 0.4}, "barrier_eV": {"r²SCAN": 0.72, "HSE06": 0.64, "DD-PBE0": 0.64, "HISS": 0.5, "HSE06, relaxed": 0.63}, "barrier's_range_across_methods": {"eV": 0.22, "percent_of_their_mean": 35}, "zero-point_change_eV": 0.01, "rates": {"100 °C": {"prefactor_THz": 11.0, "log10_of_the_rate_per_second": {"r²SCAN": 3.3, "HSE06": 4.4, "DD-PBE0": 4.3, "HISS": 6.2, "HSE06, relaxed": 4.6}, "range_in_decades": 2.9}, "250 °C": {"prefactor_THz": 12.0, "log10_of_the_rate_per_second": {"r²SCAN": 6.1, "HSE06": 6.9, "DD-PBE0": 6.9, "HISS": 8.2, "HSE06, relaxed": 7.1}, "range_in_decades": 2.1}, "400 °C": {"prefactor_THz": 13.0, "log10_of_the_rate_per_second": {"r²SCAN": 7.7, "HSE06": 8.3, "DD-PBE0": 8.3, "HISS": 9.3, "HSE06, relaxed": 8.4}, "range_in_decades": 1.6}}}]}, {"charge": "0", "start": {"vacant_O_site_in_the_perfect_film": {"its_metals_(and_how_many_O_each_has)": "In at 2.15 Å (4 O), In at 2.22 Å (6 O), In at 2.25 Å (6 O), In at 2.30 Å (6 O)", "Bader_charge_e": -1.3, "electron's_potential_energy_over_the_mean_at_O_eV": -0.21}, "trapped_electrons": {"of_the_highest_filled_level": "In with 3 O has 17% (and gains 0.57 e), In with 5 O has 5% (and gains 0.16 e), In with 5 O has 5% (and gains 0.14 e)", "closest_of_those_metals": "In–In at 3.31 Å, against 3.35 in the perfect film"}}, "search": "14 relaxations at neighbouring places, 10 NEBs and 11 saddles", "ionising": "It can give electrons to the conduction band. In r²SCAN the lowest such way found has its top 0.00 eV over the start. That is only an upper bound, and has no rate, since the band lies well over its true edge at this k-point.", "hops": "None with a converged saddle and its electrons trapped all the way was found within about 3.5 eV, which doesn't show that there is none.", "notes": ["The search went on past any minimum in which its electrons stayed on the same two metals, or in the same lone pair of a Sn, Sb or Ge, and counted that as its own site."]}], "note_on_the_runs": "A run of rough relaxations has up to four, with the time of all and the steps of the longest.", "run_times": ["rough r²SCAN relaxations of a search, in our DFT code, 12 runs (152 atoms): 208 to 976 s each on 4 vCPUs (AMD EPYC, Intel Xeon).", "rough r²SCAN bands, with their saddles and descents, in our DFT code, 40 runs (152 atoms): 172 to 4,416 s each on 4 vCPUs (AMD EPYC, Intel Xeon).", "r²SCAN saddle search and single point, in our DFT code, 3 runs (152 atoms): 216 to 521 s each on 8 vCPUs (AMD EPYC, Intel Xeon).", "single points in HSE06, DD-PBE0, HISS, with the search for lower states, in our DFT code, 6 runs (152 atoms): 36 to 55 s each on one H100.", "HSE06 saddle search and single point, in our DFT code, 3 runs (152 atoms): 29 to 37 s each on one H100.", "r²SCAN relaxation and single point, in our DFT code, 4 runs (152 atoms): 157 to 753 s each on 8 vCPUs (AMD EPYC, Intel Xeon).", "HSE06 relaxation and single point, in our DFT code, 3 runs (152 atoms): 21 to 34 s each on one H100.", "the whole cell's rough r²SCAN force constants, by finite differences, in our DFT code, 4 runs (152 atoms): 147 to 162 s each on one H100.", "single point with r²SCAN, then the RPA, in our DFT code, 2 runs (152 atoms): 77 to 78 s each on one H100."]}